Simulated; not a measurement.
{"reaction": "AlH(CH3)2 + TiCl4 → AlH(CH3)Cl + Ti(CH3)Cl3", "what": "Exchange of ligands in the gas: CH3 on Al changes places with Cl on the Ti of TiCl4.", "about": "One reaction of two uncharged molecules in the gas. The first is a precursor for atomic layer or chemical vapour deposition, a fragment of one or the product of its earlier exchanges, and the other a co-reactant, etchant, by-product or radical that it may meet. Such reactions run where doses overlap, and are only analogues of those on a surface. The reaction was listed by rule, so the same pair may react faster in another way, and its molecules may never have been made. Each is taken as a monomer, though some, such as BH3 and many of Al's, dimerise. Formulas show which atoms are joined, and no multiple bonds.", "method": {"program": "PySCF 2.15.1, in Gaussian basis sets with density fitting. Elements beyond Kr have scalar-relativistic core potentials, and lighter ones no relativity.", "search": "The learned potential OrbMol-v2 searched each molecule's shapes, conformers and spins. It sought the path from random guesses with the bonds half made, and by drawing the free molecules together, and followed each saddle down on both sides. Isomers of one complex are taken to interconvert freely.", "structures": "The lowest few forms of each molecule and the lowest path's saddles were relaxed in ωB97X-D3(BJ), in def2-TZVP with def2-SVP on C and H. So were that path's intermediates, and the reactants' complex and the deepest one where the potential binds them by over 34 kJ/mol, in one whole spin. That functional also gave the harmonic vibrations (by finite differences), the dipoles, the Mayer bond orders and the Hirshfeld charges, whose free atoms are spherical, spin-restricted Hartree–Fock ones.", "energies": "Single points on those structures in def2-TZVPD, with no counterpoise correction. ωB97M-V is the main method, and each molecule has the spin that is lowest in it. Open shells are unrestricted, and so is a singlet saddle, pair's complex or molecule with a partly filled d shell, where ωB97X-D3(BJ) finds that lower. Those states were tested for stability only in that functional, from which the others start. The d⁰ molecules of Cr, Ru and Os were tested too, unless a doubt says otherwise, but are taken as open shells only where all four functionals prefer that by 8 kJ/mol or more, since exact exchange favours it. Other singlet molecules are restricted and untested. r²SCAN has no exact exchange, and usually puts barriers too low. Spin–orbit coupling is left out, but for the levels of free O, OH and halogen atoms, which are from separate first-order PBE0 runs in our DFT code.", "CCSD(T)": "On restricted Hartree–Fock orbitals with a frozen core, in def2-TZVPP, plus MP2's change on going to def2-QZVPP. It isn't extrapolated to a complete basis. Transition metals' outer s and p shells, and the d shells of Ga to Br and In to I, are correlated in these valence bases with no counterpoise correction, which overbinds their saddles and complexes (by up to 26 kJ/mol, or 39%, in a few tests in MP2).", "thermal_terms": "Ideal gases at 1 bar, of rigid rotors with unscaled harmonic vibrations, each in one conformer. The entropy of modes under about 100 cm⁻¹ is damped by Grimme's formula. All the methods share these terms."}, "known_errors": ["Against measurements on small molecules, ωB97M-V missed three of our five marks. Its reaction enthalpies are off by 7 kJ/mol on average (8%) in 27 cases with no transition metal, which passed, and by 20 (24%) in 14 with one, which missed. Its 16 rates of abstraction are off threefold on average, which passed. Its 12 other rates are off twentyfold, and their changes between like cases by 106%, which missed. The worst are its only two of transition metals: Ti(NMe2)4 with NH3 is ten million times too slow, for no known reason, and Fe(CO)4 with H2, which changes spin, 20,000 times too fast. Its 20 activation energies are off by 7 kJ/mol (42%), which missed. In that order CCSD(T), which lacks that Ti case, is off by 6%, 16%, elevenfold, eightfold and 21%. Four more cases have no calculated rate. Nearly all the rates are of silanes and germanes, and none is of Mo, W, Ru, Rh or Ir, nor of an exchange between centres, a silylation, an addition to an oxo or a transfer of O.", "In 47 random cases with a rate, most of them small, a separate search from other random starts gave one over ten times higher in 1 (2%), by 300,000 times, and over ten times lower in 2.", "DFT refines only the potential's lowest saddle for a stage, unless that fails. "], "molecules": {"AlH(CH3)2": {"spin": "singlet", "reacting_bonds": ["Al–C 1.95 Å, order 1.06"], "charges_e": ["Al +0.55"], "dipole_D": 0.75, "symmetry_number": 2}, "TiCl4": {"spin": "singlet", "reacting_bonds": ["Ti–Cl 2.16 Å, order 1.20"], "dipole_D": 0.0, "symmetry_number": 12}, "AlH(CH3)Cl": {"spin": "singlet", "reacting_bonds": ["Al–Cl 2.10 Å, order 1.16"], "charges_e": ["Al +0.55"], "dipole_D": 1.95, "symmetry_number": 1}, "Ti(CH3)Cl3": {"spin": "singlet", "reacting_bonds": ["Ti–C 2.01 Å, order 1.20"], "dipole_D": 1.74, "symmetry_number": 3}}, "reaction_enthalpy_at_298_K_kJ_mol": {"ωB97M-V": -21.4, "PW6B95-D3(BJ)": -12.7, "PBE0-D3(BJ)": -11.8, "r²SCAN-D4": -6.2, "CCSD(T)": -13.9, "range": "15.2 kJ/mol, 115% of their mean size", "signs": "agree"}, "of_which_zero_point_kJ_mol": 0.0, "reaction_entropy_at_298_K_J_mol_K": 12.7, "ωB97M-V_reaction_free_energy_at_1_bar_kJ_mol": {"100 °C": -26.4, "200 °C": -28.3, "300 °C": -30.2, "400 °C": -32.3}, "paths": [{"whole_spin": "singlet", "tries": 176, "path": "The lowest found, which DFT didn't confirm whole, so it has no rate. A lower one may exist.", "stages": [{"saddle_between": "an intermediate that of the reacting bonds has only the old Al–C and the old Ti–Cl and the new Al–Cl and the products' complex, by descents in DFT", "imaginary_mode_cm-1": "34i", "enthalpy_over_the_free_reactants_at_298_K_kJ_mol": {"ωB97M-V": -23.2, "PW6B95-D3(BJ)": -20.4, "PBE0-D3(BJ)": -16.0, "r²SCAN-D4": -8.0, "CCSD(T)": -12.6, "range": "15.2 kJ/mol, 95% of their mean size", "signs": "agree"}, "of_which_zero_point_kJ_mol": 4.4, "entropy_at_298_K_J_mol_K": -162.9, "parting": ["Al–C 2.81 Å, order 0.14", "Ti–Cl 3.40 Å, order 0.09"], "forming": ["Al–Cl 2.12 Å, order 1.08", "Ti–C 2.06 Å, order 1.10"], "charge_on_the_first_reactants_atoms_e": 0.14, "structure_Å": "Al 0.00 0.00 0.00; C -0.61 2.73 0.30; H -1.14 3.58 -0.17; H 0.09 2.33 -0.47; H -1.36 2.00 0.64; C -1.68 -0.58 -0.76; H -2.53 -0.40 -0.08; H -1.65 -1.66 -0.97; H -1.89 -0.07 -1.72; H 1.33 0.25 -0.80; Ti 0.51 3.38 1.90; Cl 0.18 0.00 2.11; Cl 0.61 5.51 1.53; Cl 2.53 2.60 1.72; Cl -0.59 3.06 3.74"}], "lowest_complexes_found": [{"what": "the products' complex", "enthalpy_over_the_free_reactants_at_298_K_kJ_mol": {"ωB97M-V": -92.5, "PW6B95-D3(BJ)": -96.6, "PBE0-D3(BJ)": -88.2, "r²SCAN-D4": -75.8, "range": "20.8 kJ/mol, 24% of their mean size", "signs": "agree"}, "entropy_at_298_K_J_mol_K": -167.7, "parting": ["Al–C 3.76 Å, order 0.00", "Ti–Cl 2.72 Å, order 0.35"], "forming": ["Al–Cl 2.17 Å, order 0.89", "Ti–C 2.04 Å, order 1.21"], "other_bonds_between_the_two": ["Al–Ti 2.76 Å, order 0.26", "Al–Cl 2.19 Å, order 0.82", "H–Ti 1.91 Å, order 0.40"], "charge_on_the_first_reactants_atoms_e": 0.16}, {"what": "the reactants' complex", "enthalpy_over_the_free_reactants_at_298_K_kJ_mol": {"ωB97M-V": -80.0, "PW6B95-D3(BJ)": -87.1, "PBE0-D3(BJ)": -88.5, "r²SCAN-D4": -83.3, "range": "8.5 kJ/mol, 10% of their mean size", "signs": "agree"}, "entropy_at_298_K_J_mol_K": -159.8, "parting": ["Al–C 1.94 Å, order 1.11", "Ti–Cl 2.37 Å, order 0.71"], "forming": ["Al–Cl 2.29 Å, order 0.57", "Ti–C 4.22 Å, order 0.00"], "other_bonds_between_the_two": ["Al–Ti 3.02 Å, order 0.21", "H–Ti 1.83 Å, order 0.52"], "charge_on_the_first_reactants_atoms_e": 0.0}]}], "doubts": ["Some of these results are doubtful; see the notes after them."], "notes_on_the_results": {"doubts": ["DFT didn't confirm the potential's lowest saddle for a stage of the singlet path, so the one given is from its next, which was up to 39 kJ/mol higher.", "In DFT the singlet path stops at an intermediate, and the rest of the way wasn't followed, so a higher saddle may have been missed."]}, "run_times": ["search over shapes, conformers and spins, with the learned potential OrbMol-v2, 4 runs (5 to 10 atoms): 15 to 20 s each on 4 vCPUs (AMD EPYC, Intel Xeon).", "ωB97X-D3(BJ) relaxations and vibrations, and single points in four functionals, in PySCF, 2 runs (7 to 10 atoms): 58 to 106 s each on 4 vCPUs (AMD EPYC).", "ωB97X-D3(BJ) relaxations and vibrations, and single points in four functionals, in PySCF, 2 runs (5 to 8 atoms): 186 to 237 s each on 8 vCPUs (AMD EPYC).", "search for a reaction's path, with the learned potential OrbMol-v2, 2 runs (15 atoms): 503 to 519 s each on 16 vCPUs (AMD EPYC).", "ωB97X-D3(BJ) saddle search and vibrations, and single points in four functionals, in PySCF (15 atoms): 11,691 s on 8 vCPUs (AMD EPYC).", "ωB97X-D3(BJ) relaxation of a complex, its vibrations, and single points in four functionals, in PySCF, 2 runs (15 atoms): 2,201 to 3,251 s each on 8 vCPUs (AMD EPYC).", "CCSD(T) in a triple-zeta basis, and MP2 in that and a quadruple-zeta one, in PySCF (15 atoms): 4,230 s on 32 vCPUs (AMD EPYC).", "CCSD(T) in a triple-zeta basis, and MP2 in that and a quadruple-zeta one, in PySCF, 2 runs (7 to 10 atoms): 56 to 158 s each on 4 vCPUs (AMD EPYC).", "CCSD(T) in a triple-zeta basis, and MP2 in that and a quadruple-zeta one, in PySCF, 2 runs (5 to 8 atoms): 423 to 796 s each on 8 vCPUs (AMD EPYC)."]}